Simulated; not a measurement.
{"reaction": "WO2Cl2 + CO → WOCl2 + CO2", "what": "Abstraction in the gas: CO takes O from W.", "about": "One reaction of two uncharged molecules in the gas. The first is a precursor for atomic layer or chemical vapour deposition, a fragment of one or the product of its earlier exchanges, and the other a co-reactant, etchant, by-product or radical that it may meet. Such reactions run where doses overlap, and are only analogues of those on a surface. The reaction was listed by rule, so the same pair may react faster in another way, and its molecules may never have been made. Each is taken as a monomer, though some, such as BH3 and many of Al's, dimerise. Formulas show which atoms are joined, and no multiple bonds.", "method": {"program": "PySCF 2.15.1, in Gaussian basis sets with density fitting. Elements beyond Kr have scalar-relativistic core potentials, and lighter ones no relativity.", "search": "The learned potential OrbMol-v2 searched each molecule's shapes, conformers and spins. It sought the path from random guesses with the bonds half made, and by drawing the free molecules together, and followed each saddle down on both sides. Isomers of one complex are taken to interconvert freely.", "structures": "The lowest few forms of each molecule and the lowest path's saddles were relaxed in ωB97X-D3(BJ), in def2-TZVP with def2-SVP on C and H. So were that path's intermediates, and the reactants' complex and the deepest one where the potential binds them by over 34 kJ/mol, in one whole spin. That functional also gave the harmonic vibrations (by finite differences), the dipoles, the Mayer bond orders and the Hirshfeld charges, whose free atoms are spherical, spin-restricted Hartree–Fock ones.", "energies": "Single points on those structures in def2-TZVPD, with no counterpoise correction. ωB97M-V is the main method, and each molecule has the spin that is lowest in it. Open shells are unrestricted, and so is a singlet saddle, pair's complex or molecule with a partly filled d shell, where ωB97X-D3(BJ) finds that lower. Those states were tested for stability only in that functional, from which the others start. The d⁰ molecules of Cr, Ru and Os were tested too, unless a doubt says otherwise, but are taken as open shells only where all four functionals prefer that by 8 kJ/mol or more, since exact exchange favours it. Other singlet molecules are restricted and untested. r²SCAN has no exact exchange, and usually puts barriers too low. Spin–orbit coupling is left out, but for the levels of free O, OH and halogen atoms, which are from separate first-order PBE0 runs in our DFT code.", "CCSD(T)": "On restricted Hartree–Fock orbitals with a frozen core, in def2-TZVPP, plus MP2's change on going to def2-QZVPP. It isn't extrapolated to a complete basis. Transition metals' outer s and p shells, and the d shells of Ga to Br and In to I, are correlated in these valence bases with no counterpoise correction, which overbinds their saddles and complexes (by up to 26 kJ/mol, or 39%, in a few tests in MP2).", "thermal_terms": "Ideal gases at 1 bar, of rigid rotors with unscaled harmonic vibrations, each in one conformer. The entropy of modes under about 100 cm⁻¹ is damped by Grimme's formula. All the methods share these terms.", "rates": "Transition-state theory from the free reactants over each saddle, with Eckart's tunnelling. That is in series with their meeting, as hard spheres 5 Å across, and with the products' parting, by detailed balance with such a meeting (or for a single product, with its falling apart at kT/h). They're forward rates, in the limit of high pressure, with any complex in a steady state. An error of 10 kJ/mol changes one eightfold at 300 °C. The shared entropies' error can be tenfold too, and isn't in the spread."}, "known_errors": ["Against measurements on small molecules, ωB97M-V missed three of our five marks. Its reaction enthalpies are off by 7 kJ/mol on average (8%) in 27 cases with no transition metal, which passed, and by 20 (24%) in 14 with one, which missed. Its 16 rates of abstraction are off threefold on average, which passed. Its 12 other rates are off twentyfold, and their changes between like cases by 106%, which missed. The worst are its only two of transition metals: Ti(NMe2)4 with NH3 is ten million times too slow, for no known reason, and Fe(CO)4 with H2, which changes spin, 20,000 times too fast. Its 20 activation energies are off by 7 kJ/mol (42%), which missed. In that order CCSD(T), which lacks that Ti case, is off by 6%, 16%, elevenfold, eightfold and 21%. Four more cases have no calculated rate. Nearly all the rates are of silanes and germanes, and none is of Mo, W, Ru, Rh or Ir, nor of an exchange between centres, a silylation, an addition to an oxo or a transfer of O.", "In 47 random cases with a rate, most of them small, a separate search from other random starts gave one over ten times higher in 1 (2%), by 300,000 times, and over ten times lower in 2.", "DFT refines only the potential's lowest saddle for a stage, unless that fails. "], "molecules": {"WO2Cl2": {"spin": "singlet", "reacting_bonds": ["W–O 1.69 Å, order 2.10"], "charges_e": ["W +0.78"], "dipole_D": 1.84, "symmetry_number": 2}, "CO": {"spin": "singlet", "dipole_D": 0.09, "symmetry_number": 1}, "WOCl2": {"spin": "triplet", "other_spins_over_it_kJ_mol": {"singlet, as one determinant that mixes spins (⟨S²⟩ is 0.53 in ωB97M-V), so the pure spin's gap can be twice this": {"ωB97M-V": 9.3, "PW6B95-D3(BJ)": 9.0, "PBE0-D3(BJ)": 16.4, "r²SCAN-D4": 11.4}}, "charges_e": ["W +0.61"], "dipole_D": 0.63, "symmetry_number": 2}, "CO2": {"spin": "singlet", "reacting_bonds": ["C–O 1.16 Å, order 2.11"], "charges_e": ["C +0.35"], "dipole_D": 0.0, "symmetry_number": 2}}, "reaction_enthalpy_at_298_K_kJ_mol": {"ωB97M-V": 118.6, "PW6B95-D3(BJ)": 114.9, "PBE0-D3(BJ)": 96.3, "r²SCAN-D4": 120.2, "CCSD(T)": 160.8, "range": "64.5 kJ/mol, 53% of their mean size", "signs": "agree"}, "of_which_zero_point_kJ_mol": 6.5, "reaction_entropy_at_298_K_J_mol_K": 15.1, "ωB97M-V_reaction_free_energy_at_1_bar_kJ_mol": {"100 °C": 113.2, "200 °C": 112.1, "300 °C": 111.2, "400 °C": 110.4}, "paths": [{"whole_spin": "singlet", "tries": 216, "path": "The lowest found. A lower one may exist.", "stages": [{"saddle_between": "the reactants' complex and the products' complex, by descents in DFT", "imaginary_mode_cm-1": "497i", "enthalpy_over_the_free_reactants_at_298_K_kJ_mol": {"ωB97M-V": 112.5, "PW6B95-D3(BJ)": 96.8, "PBE0-D3(BJ)": 80.2, "r²SCAN-D4": 75.0, "CCSD(T)": 118.6, "range": "43.6 kJ/mol, 45% of their mean size", "signs": "agree"}, "of_which_zero_point_kJ_mol": 5.6, "entropy_at_298_K_J_mol_K": -149.9, "parting": ["W–O 1.83 Å, order 1.35"], "forming": ["C–O 1.65 Å, order 0.47"], "other_bonds_between_the_two": ["W–C 2.08 Å, order 0.78"], "charge_on_the_first_reactants_atoms_e": -0.02, "structure_Å": "W 0.00 0.00 0.00; Cl -1.38 0.62 1.71; Cl -1.24 -1.79 -0.63; O 0.44 0.74 -1.61; O 1.44 -0.48 0.71; C 0.27 1.99 -0.55; O 0.40 3.09 -0.86"}], "lowest_complexes_found": [{"what": "the products' complex", "enthalpy_over_the_free_reactants_at_298_K_kJ_mol": {"ωB97M-V": 77.4, "PW6B95-D3(BJ)": 57.3, "PBE0-D3(BJ)": 36.9, "r²SCAN-D4": 42.6, "range": "40.5 kJ/mol, 76% of their mean size", "signs": "agree"}, "entropy_at_298_K_J_mol_K": -146.3, "parting": ["W–O 2.02 Å, order 0.80"], "forming": ["C–O 1.30 Å, order 1.04"], "other_bonds_between_the_two": ["W–C 2.07 Å, order 0.90"], "charge_on_the_first_reactants_atoms_e": 0.1}]}, {"whole_spin": "triplet", "tries": 336, "path": "The lowest found. A lower one may exist.", "stages": [{"saddle_between": "the reactants' complex and the products' complex, by descents in DFT", "imaginary_mode_cm-1": "462i", "enthalpy_over_the_free_reactants_at_298_K_kJ_mol": {"ωB97M-V": 295.0, "PW6B95-D3(BJ)": 285.0, "PBE0-D3(BJ)": 272.2, "r²SCAN-D4": 272.1, "CCSD(T)": 323.8, "range": "51.7 kJ/mol, 18% of their mean size", "signs": "agree"}, "of_which_zero_point_kJ_mol": 0.9, "entropy_at_298_K_J_mol_K": -124.9, "parting": ["W–O 1.96 Å, order 0.91"], "forming": ["C–O 1.86 Å, order 0.34"], "other_bonds_between_the_two": ["W–C 2.23 Å, order 0.47"], "charge_on_the_first_reactants_atoms_e": -0.21, "spin_on_them": 1.72, "structure_Å": "W 0.00 0.00 0.00; Cl -0.77 0.29 2.13; Cl -1.99 -0.02 -1.12; O 0.89 1.38 -0.38; O 0.86 -1.69 0.48; C 1.03 -1.45 -1.36; O 1.62 -2.14 -2.02"}]}], "rates": {"whole_spin": "singlet", "°C": [100, 200, 300, 400], "log10_rate_constant_cm3_per_molecule_and_s": {"ωB97M-V": [-30.0, -26.5, -24.2, -22.6], "PW6B95-D3(BJ)": [-27.8, -24.8, -22.8, -21.4], "PBE0-D3(BJ)": [-25.5, -23.0, -21.3, -20.1], "r²SCAN-D4": [-25.6, -22.5, -20.8, -19.7], "CCSD(T)": [-31.4, -27.3, -24.8, -23.1], "range": [5.9, 4.8, 4.0, 3.4]}, "ωB97M-V_log10_chance_per_collision": [-20.7, -17.2, -14.9, -13.3], "ωB97M-V_limited_at_300_°C_by": "a saddle", "ωB97M-V_tunnelling_factor_at_the_highest_saddle": [1.0, 1.0, 1.0, 1.0]}, "doubts": ["An open 5d shell has strong spin–orbit coupling, which is left out, and can move these energies by tens of kJ/mol.", "Some of these results are doubtful; see the notes after them."], "notes_on_the_results": {"doubts": ["The rate is the singlet path's, which the products in their lowest spins can reach only by a change of spin. That crossing wasn't calculated, and can make it far slower, unless they can first form in that spin at little cost."]}, "run_times": ["search over shapes, conformers and spins, with the learned potential OrbMol-v2, 4 runs (2 to 5 atoms): 15 to 20 s each on 4 vCPUs (AMD EPYC, Intel Xeon).", "ωB97X-D3(BJ) relaxations and vibrations, and single points in four functionals, in PySCF (5 atoms): 180 s on 8 vCPUs (AMD EPYC).", "ωB97X-D3(BJ) relaxations and vibrations, and single points in four functionals, in PySCF, 2 runs (2 to 3 atoms): 20 to 24 s each on 4 vCPUs (AMD EPYC).", "ωB97X-D3(BJ) relaxations and vibrations, and single points in four functionals, in PySCF (4 atoms): 529 s on 16 vCPUs (AMD EPYC).", "search for a reaction's path, with the learned potential OrbMol-v2, 4 runs (7 atoms): 170 to 408 s each on 16 vCPUs (AMD EPYC, Intel Xeon).", "ωB97X-D3(BJ) saddle search and vibrations, and single points in four functionals, in PySCF, 2 runs (7 atoms): 1,100 to 2,346 s each on 8 vCPUs (AMD EPYC).", "ωB97X-D3(BJ) relaxation of a complex, its vibrations, and single points in four functionals, in PySCF (7 atoms): 405 s on 8 vCPUs (AMD EPYC).", "CCSD(T) in a triple-zeta basis, and MP2 in that and a quadruple-zeta one, in PySCF, 2 runs (7 atoms): 781 to 4,042 s each on 16 vCPUs (AMD EPYC).", "CCSD(T) in a triple-zeta basis, and MP2 in that and a quadruple-zeta one, in PySCF, 2 runs (4 to 5 atoms): 248 to 608 s each on 8 vCPUs (AMD EPYC).", "CCSD(T) in a triple-zeta basis, and MP2 in that and a quadruple-zeta one, in PySCF, 2 runs (2 to 3 atoms): 6 to 12 s each on 4 vCPUs (AMD EPYC)."]}